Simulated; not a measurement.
{"formula": "Ba5Bi2O10", "space_group": "Cc", "property": "surface energy and band edges", "of": {"face": "(1 1 0)", "terminations": ["BaO, with O at 0.29 Å beneath it as cut", "Ba3O3, with 2 O at 0.68 Å beneath it as cut"]}, "method": {"name": "r²SCAN on a slab", "program": "dft"}, "notes": ["The slab's two sides differ, so its energy and stress are their means, and any pair of numbers is in the order of the terminations.", "The slab is bare and stoichiometric. A learned potential (PET-OMat) chose its cut.", "The values leave out spin–orbit coupling.", "The remaining notes are on the crystal's structure and ground state.", "The gap in r²SCAN is typically 20 to 30% too narrow, by our tests."], "caution": "Some of these results are doubtful; see the notes after them.", "values": {"mean_surface_energy_J_per_m2": null, "ionisation_energy_eV": null, "electron_affinity_eV": null}, "structure": {"cell": {"a": 6.254, "b": 10.869, "c": 18.474, "beta": 88.55}, "sites": [["Ba", "4a", 0, 0.0088, 0], ["Ba", "4a", 0.0223, 0.0145, 0.7442], ["Ba", "4a", 0.0226, 0.3175, 0.8951], ["Ba", "4a", 0.0475, 0.3409, 0.3507], ["Ba", "4a", 0.505, 0.1685, 0.6235], ["Bi", "4a", 0.0241, 0.3473, 0.7042], ["Bi", "4a", 0.4951, 0.1716, 0.0416], ["O", "4a", 0.0899, 0.4811, 0.2439], ["O", "4a", 0.182, 0.2136, 0.4779], ["O", "4a", 0.2532, 0.3829, 0.6112], ["O", "4a", 0.2119, 0.2353, 0.0032], ["O", "4a", 0.2562, 0.2541, 0.7586], ["O", "4a", 0.2699, 0.1843, 0.2745], ["O", "4a", 0.3157, 0.067, 0.1256], ["O", "4a", 0.4463, 0.4184, 0.3729], ["O", "4a", 0.5182, 0.0174, 0.9781], ["O", "4a", 0.4655, 0.3077, 0.132]], "relaxed_in": "r²SCAN", "starting_structure": "a guess, made by putting other elements into another crystal's structure, and relaxing or resizing it with learned potentials", "slab": {"atoms": 102, "thickness_A": 16.3, "surface_cell": {"a": 6.27, "b": 18.47, "gamma": 90.7}}}, "ground_state": {"method": "r²SCAN", "program": "dft", "energy_above_hull_meV_per_atom": 5, "magnetic_order": "none"}, "notes_on_the_results": {"notes": ["As cut, the slab has an electric field inside, from a polar cut or from charge that passes between its sides, and it wasn't relaxed. Another termination of this face needn't have one. Such a field tilts a slab's levels, and makes its energy depend on its thickness. So its figures are unreliable, and none is given as a value.", "The cut breaks 17.3 Ba–O (2.51 to 3.34 Å) and 0.9 Bi–O (2.05 Å) bonds per nm², besides 2.6 Ba–O (3.38 to 3.47 Å) contacts, for the two new faces together.", "The remaining notes are on the crystal's structure and ground state.", "The crystal's relaxation moved far from the starting structure."], "on_the_method": {"known_error": "None applies, since it gives no value."}}, "run_times": {"this_property": ["The learned potential PET-OMat, first guess at the structure, which DFT may not use (34 atoms): 15 s on 4 vCPUs (Intel Xeon).", "The learned potential PET-OMat, screening and relaxations of candidate slabs, 5 runs: from 1.9 min (at most 128 atoms, 1 face) to 11 min (at most 128 atoms, 12 faces) on 16 vCPUs, summing to 21 min.", "r²SCAN relaxation in a fixed cell, 6 runs (cell with vacuum): from 44 s (68 atoms, 3 k-points, 7 steps) to 4.1 min (136 atoms, 6 k-points, 9 steps) on 16 vCPUs, summing to 9.1 min.", "r²SCAN single point, 25 runs: from 16 s (34 atoms, 40 k-points) to 13 min (136 atoms, 45 k-points, cell with vacuum) on 16 vCPUs, summing to 75 min.", "r²SCAN single point with band energies, 3 runs (8 k-points, cell with vacuum): from 2.9 min (102 atoms, bands at 11 k-points) to 3.8 min (136 atoms, bands at 17 k-points) on 16 vCPUs (AMD EPYC), summing to 9.6 min.", "r²SCAN single point with band energies, 2 runs (34 atoms, bands at 1 k-point): 29 s (12 k-points) and 34 s (16 k-points) on 4 vCPUs (AMD EPYC).", "HSE06 single point with band energies (34 atoms, 16 k-points, bands at 1 k-point): 57 s on 32 vCPUs (AMD EPYC).", "HSE06 single point, 2 runs (68 atoms, cell with vacuum): 56 s (2 k-points) and 2.5 min (4 k-points) on 16 vCPUs (AMD EPYC).", "Together these used 32 vCPU-hours.", "These runs were for 7 cuts of its faces together."]}}